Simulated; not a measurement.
{"title": "Diffusion of C through Ni, as an interstitial", "series": ["C in elemental metals, between the sites", "Light impurities in Ni, between the sites"], "method": "Plane-wave PAW DFT in VASP 6.6.1, in a neutral periodic cell of the ideal crystal, of fixed size, with no spin–orbit coupling. The crystal is treated as wholly ferromagnetic, even above its Curie point, and RPBE leads since r²SCAN overstates such metals' magnetism. No other magnetic order was tried. The learned potentials PET-OMat-S 1.0 and PET-MAD-S 1.6 proposed structures and shaped the optimiser's steps, and give none of the values. RPBE relaxed them with quicker settings: a coarse 2×2×2 k-mesh, a smearing of 0.2 eV, a cutoff of 400 eV, and softer PAW datasets, some with fewer semicore shells. Those also gave the guest's force constants, by central differences with the host held still. Its final energies are single points at 500 eV, with the recommended or harder datasets, on a 6×6×6 mesh in the coarse mesh's density (Harris's energy), extrapolated from a smearing of 0.1 eV to none. For those each structure was given any symmetry that it had within 0.1 Å, and stretched to those datasets' lattice, which was relaxed at 800 eV. r²SCAN and PBEsol gave single points at those structures on the coarse mesh, stretched to each one's own lattice, and take RPBE's correction for the mesh and its force constants. Each relaxed its own gases and elements.", "search": "Between them the potentials found 8 forms and tried 27 paths. RPBE's runs on those that could matter numbered 4 for single points, 1 for relaxations and 3 for searches for saddles. Each new saddle that converged was followed down to its ends. Twenty random cases were searched again, harder and from another seed but with the same potentials. They gave no path that was over 0.02 eV (1%) lower. The guest may push out a host atom that stays near, but the crystal has no other defect. In a real film, grain boundaries are often much faster than the lattice.", "definitions": "A migration barrier is the highest saddle of the lowest path found on which the guest can travel without end in those directions, over its lowest form. Directions are on the conventional cell's three axes. The diffusivity is a lone interstitial's, from harmonic transition-state theory for each hop found, summed over the crystal's network of them. It counts only the guest's own vibrations, and leaves out the host's, tunnelling, recrossing, expansion, melting and changes of phase. The theory fails where a barrier is under a few kT, and an error of 0.1 eV is 0.75 decades at 400 °C. The activation energy and D₀ are those of the tangent to ln D against 1/kT. The permeability is the interstitials' steady flux times a film's thickness, with 1 bar of each named gas on one side and no guest on the other. It assumes a dilute solution, surfaces in equilibrium with the gases, and that no compound of the guest forms, so under a reactive gas it's only a coefficient, to be scaled down to the guest's real activity. A relaxation volume is the defect's swelling of the crystal at a fixed shape: the rise in the cell's pressure times its volume, over the bulk modulus for an even scaling of the perfect crystal. A free crystal's can differ much where the crystal is anisotropic or its atoms shift under pressure, and a small one even in sign. The strain energy is roughly what the even swelling would release, and hasn't been taken off.", "known_errors": "The main method was set against measurements of B, C, N or O in metals, few of which are the metals of chips: 17 activation energies were off by 11% on average (0.16 eV, at worst 0.59, and 8 too high), and their changes between hosts by 43%, with the right sign in 26 of the 27 large ones; 14 diffusivities were off by 1.3 decades on average (at worst 2.8, and 2 too high). That missed our marks for the diffusivities. Any other quantity here is unchecked. In tests, a still finer mesh moved barriers by up to 0.04 eV (3%) in eight cases, harder datasets at 600 eV by up to 0.01 eV (1%) in six, and a self-consistent density by as much in five. The fine mesh's own correction can be 0.2 eV (about 10%), so the path that the coarse one chose may not be quite the lowest. The cell's size wasn't tested. Relaxation volumes come from the coarse mesh, and were up to 12% off for five interstitials, and probably about 20% for copper's vacancy, though one doubtful test gave 50%. A hop that seemed to lie well under the highest had only one single point, which can miss its top.", "host": {"name": "Ni", "structure": "face-centred cubic", "space_group": "Fm-3m (225)", "RPBE lattice constants, Å": [3.554, 3.554, 3.554], "RPBE bulk modulus, under a uniform stretch with no relaxation, GPa": 175, "supercell": "108 sites, about 10 Å or more from their images", "moment, μB per atom": {"RPBE": 0.66, "r²SCAN": 0.73, "PBEsol": 0.61}}, "traps": "In RPBE, a vacancy binds this guest by 0.12 eV. Such traps lower the effective diffusivity, but not the steady permeation by interstitials.", "values": {"migration barrier in all three dimensions, eV": {"static": {"RPBE": 1.61, "r²SCAN": 1.69, "PBEsol": 1.79}, "with zero-point energies": {"RPBE": 1.57, "r²SCAN": 1.66, "PBEsol": 1.75}}, "agreement": "RPBE, r²SCAN and PBEsol put the lowest static barrier from 1.61 to 1.79 eV, a spread of 11% of RPBE's value.", "diffusivity": {"log₁₀ D, with D in m²/s": {"100 °C": {"RPBE": -27.2, "r²SCAN": -28.7, "PBEsol": -29.5}, "400 °C": {"RPBE": -17.5, "r²SCAN": -18.4, "PBEsol": -18.8}, "800 °C": {"RPBE": -13.0, "r²SCAN": -13.6, "PBEsol": -13.8}}, "activation energy at 400 °C, eV": {"RPBE": 1.62, "r²SCAN": 1.73, "PBEsol": 1.79}, "log₁₀ D₀ at 400 °C, with D₀ in m²/s": {"RPBE": -5.4, "r²SCAN": -5.4, "PBEsol": -5.4}}, "log₁₀ of the permeability, in atoms m⁻¹ s⁻¹": {"under CH₄ and H₂": {"100 °C": {"RPBE": -16.0, "r²SCAN": -22.2, "PBEsol": -15.7}, "400 °C": {"RPBE": 3.9, "r²SCAN": 0.4, "PBEsol": 4.1}, "800 °C": {"RPBE": 13.4, "r²SCAN": 11.2, "PBEsol": 13.5}}}}, "the lowest form, in RPBE": {"form": "The guest lies 1.78 Å from the nearest site, which is one of Ni.", "guest's nearest atoms' distances, Å": {"Ni": [1.86, 1.86, 1.86, 1.86, 1.86, 1.86]}, "guest's Bader charge, e": -0.8, "guest's Bader volume, Å³": 7.2, "guest's moment, μB": -0.02, "change in the cell's moment, μB": -2.9, "quanta of the guest's vibrations, meV": [76, 76, 76], "relaxation volume, Å³": 7.4, "strain energy of the fixed cell, eV": 0.02, "atoms around the guest (x y z from it, Å)": "Ni 0.00 0.00 -1.86; Ni 0.00 0.00 1.86; Ni -1.86 0.00 0.00; Ni 1.86 0.00 0.00; Ni 0.00 -1.86 0.00; Ni 0.00 1.86 0.00; Ni -1.81 -1.81 -1.81; Ni -1.81 1.81 -1.81; Ni 1.81 -1.81 -1.81; Ni 1.81 1.81 -1.81; Ni -1.81 -1.81 1.81; Ni -1.81 1.81 1.81; Ni 1.81 -1.81 1.81; Ni 1.81 1.81 1.81"}, "the highest saddle for travel in all three dimensions, in RPBE": {"on a hop in which": "the guest moves 2.51 Å", "form": "The guest lies 1.54 Å from the nearest site, which is one of Ni.", "guest's nearest atoms' distances, Å": {"Ni": [1.75, 1.75, 1.75, 1.75]}, "guest's Bader charge, e": -0.54, "guest's Bader volume, Å³": 7.7, "guest's moment, μB": -0.03, "change in the cell's moment, μB": -3.0, "quanta of the guest's vibrations across the path, meV": [79, 79], "relaxation volume, Å³": 10.4, "strain energy of the fixed cell, eV": 0.05, "atoms around the guest (x y z from it, Å)": "Ni 1.01 1.01 1.01; Ni -1.01 -1.01 1.01; Ni 1.01 -1.01 -1.01; Ni -1.01 1.01 -1.01; Ni 0.90 0.90 -2.69; Ni -0.90 -0.90 -2.69; Ni 0.90 -0.90 2.69; Ni -0.90 0.90 2.69; Ni -2.69 0.90 0.90; Ni 2.69 -0.90 0.90; Ni 0.90 -2.69 0.90; Ni -0.90 2.69 0.90; Ni -2.69 -0.90 -0.90; Ni 2.69 0.90 -0.90; Ni 0.90 2.69 -0.90; Ni -0.90 -2.69 -0.90"}, "path": {"about": "These hops can be repeated without end, with any steps between forms that differ by under 0.35 Å, which are taken to have no barrier and aren't listed. Energies here are RPBE's with the quicker settings, which can be 0.1 eV or more off, over form A, which is the lowest. A form with no energy wasn't fully relaxed in DFT, and its shape may be a learned potential's.", "forms": {"A": {"energy, eV": 0.0, "form": "The guest lies 1.78 Å from the nearest site, which is one of Ni.", "guest's nearest atoms' distances, Å": {"Ni": [1.86, 1.86, 1.86, 1.86, 1.86, 1.86]}}}, "hops": [{"from": "A", "to": "A", "in which": "the guest moves 2.51 Å", "top, eV": 1.62}]}, "run_times": ["a perfect crystal, relaxed in r²SCAN in VASP, 3 runs (1 to 2 atoms): 64 to 125 s each on 32 vCPUs (AMD EPYC).", "a perfect crystal, relaxed in PBEsol in VASP, 3 runs (1 to 2 atoms): 43 to 77 s each on 32 vCPUs (AMD EPYC, Intel Xeon).", "a perfect crystal, relaxed in RPBE in VASP, 4 runs (1 to 2 atoms): 35 to 93 s each on 32 vCPUs (AMD EPYC, Intel Xeon).", "a reference gas, relaxed in r²SCAN in VASP, with its vibrations, 2 runs (2 to 5 atoms): 197 to 443 s each on 16 vCPUs (AMD EPYC).", "a reference gas, relaxed in PBEsol in VASP, with its vibrations, 2 runs (2 to 5 atoms): 195 to 223 s each on 16 vCPUs (AMD EPYC).", "a reference gas, relaxed in RPBE in VASP, with its vibrations, 2 runs (2 to 5 atoms): 90 to 269 s each on 16 vCPUs (AMD EPYC, Intel Xeon).", "single points in RPBE in VASP, with Bader charges by critic2, and RPBE's levels on the fine mesh, 4 runs (108 to 109 atoms): 2,336 to 4,426 s each on 32 vCPUs (AMD EPYC, Intel Xeon).", "a r²SCAN single point in VASP, on the coarse mesh, 4 runs (108 to 109 atoms): 3,896 to 6,373 s each on 16 vCPUs (AMD EPYC, Intel Xeon).", "a PBEsol single point in VASP, on the coarse mesh, 4 runs (108 to 109 atoms): 2,035 to 2,656 s each on 16 vCPUs (AMD EPYC, Intel Xeon).", "a search for forms and paths with the learned potential PET-OMat-S 1.0, which only proposes structures (109 atoms): 544 s on 8 vCPUs (AMD EPYC).", "a search for forms and paths with the learned potential PET-MAD-S 1.6, which only proposes structures (109 atoms): 784 s on 8 vCPUs (AMD EPYC).", "the choice of the next runs, with any further paths from the learned potential PET-OMat-S 1.0, 4 runs: 2 to 3 s each on 4 vCPUs (AMD EPYC, Intel Xeon).", "a RPBE single point in VASP, to screen a proposed structure, 4 runs (109 atoms): 997 to 1,442 s each on 16 vCPUs (AMD EPYC, Intel Xeon).", "a RPBE relaxation in VASP, with the guest's force constants (109 atoms): 2,427 s on 32 vCPUs (AMD EPYC).", "a RPBE search for a saddle in VASP, with the guest's force constants and a descent to its ends, 2 runs (109 atoms): 3,383 to 3,399 s each on 32 vCPUs (AMD EPYC, Intel Xeon).", "a RPBE search for a saddle in VASP, from an elastic band, with the guest's force constants and a descent to its ends (109 atoms): 23,371 s on 32 vCPUs (Intel Xeon)."]}